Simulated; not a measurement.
{"series": "Adsorption of GeH4 on the hydroxylated (100) faces of Si and Ge", "what_changes": "the share of Ge", "about": "These values are gathered from the members' own records, and the series may have further members that aren't given here. A pair of members is compared in the methods that have both. The methods disagree on it if two put it in opposite orders, each by more than any stated margin, and it's otherwise too close to tell if one is within that margin. Signs are counted likewise. A percentage is null where the mean size is within the margin. Agreement between methods doesn't show that they're right.", "quantities": [{"quantity": "adsorption energy, in eV", "methods_and_checks": ["Plane-wave PAW DFT, with one adsorbate in a periodic slab's cell. A learned potential proposed the poses, r²SCAN+rVV10 relaxed the best, and the other functionals took its lowest structure, which they relaxed again on metals and left as it was elsewhere, so another form may be lower in them. Each value is for the lowest structure found in which the adsorbate stays whole, counted from the clean slab and the free adsorbate, and is negative for binding. A member that reacted in every start, or in effect in its lowest structure, is missing. Reactions weren't searched for and no barrier was calculated, so a member with no remark on a lower product may be only metastable too. Members can also differ in their cell, as each one's coverage shows, and unlike surfaces in their slab's thickness and in how fully they're ended."], "members": [{"member": "Si(100)-(2×1), with one OH and one H on each dimer, and every OH on the same side of the row", "note": "0.8 per nm²; no bond to the surface; counted from a metastable form of the clean slab; its class is unchecked against measurements", "r²SCAN+rVV10": -0.25, "rev-vdW-DF2": -0.23, "RPBE-D3": -0.21, "HSE06-D3": -0.32, "ωB97M-V": -0.3}, {"member": "Si₀.₅Ge₀.₅(100), with OH on each dimer's Si and H on its Ge, on alternate sides of the row", "note": "0.8 per nm²; no bond to the surface; its class is unchecked against measurements", "r²SCAN+rVV10": -0.27, "rev-vdW-DF2": -0.24, "RPBE-D3": -0.23, "HSE06-D3": -0.36, "ωB97M-V": -0.33}, {"member": "Ge(100)-(2×1), with one OH and one H on each dimer, and every OH on the same side of the row", "note": "0.8 per nm²; no bond to the surface; its class is unchecked against measurements", "r²SCAN+rVV10": -0.29, "rev-vdW-DF2": -0.26, "RPBE-D3": -0.26, "HSE06-D3": -0.36, "ωB97M-V": -0.33}], "agreement": {"margin": 0.05, "all methods": {"on_each_member's_sign": {"agree": 3, "disagree": 0}, "on_each_pair's_order": {"agree": 0, "disagree": 0, "too_close_to_tell": 3}}, "rev-vdW-DF2 against r²SCAN+rVV10": {"on_each_member's_sign": {"agree": 3, "disagree": 0}, "on_each_pair's_order": {"agree": 0, "disagree": 0, "too_close_to_tell": 3}, "mean_difference": 0.0267, "mean_absolute_difference_as_percent_of_the_mean_size": 9.9, "mean_absolute_difference_in_changes_between_members_as_percent_of_their_mean_size": null}, "RPBE-D3 against r²SCAN+rVV10": {"on_each_member's_sign": {"agree": 3, "disagree": 0}, "on_each_pair's_order": {"agree": 0, "disagree": 0, "too_close_to_tell": 3}, "mean_difference": 0.0367, "mean_absolute_difference_as_percent_of_the_mean_size": 13.6, "mean_absolute_difference_in_changes_between_members_as_percent_of_their_mean_size": null}, "HSE06-D3 against r²SCAN+rVV10": {"on_each_member's_sign": {"agree": 3, "disagree": 0}, "on_each_pair's_order": {"agree": 0, "disagree": 0, "too_close_to_tell": 3}, "mean_difference": -0.0767, "mean_absolute_difference_as_percent_of_the_mean_size": 28.4, "mean_absolute_difference_in_changes_between_members_as_percent_of_their_mean_size": null}, "ωB97M-V against r²SCAN+rVV10": {"on_each_member's_sign": {"agree": 3, "disagree": 0}, "on_each_pair's_order": {"agree": 0, "disagree": 0, "too_close_to_tell": 3}, "mean_difference": -0.05, "mean_absolute_difference_as_percent_of_the_mean_size": 18.5, "mean_absolute_difference_in_changes_between_members_as_percent_of_their_mean_size": null}}}]}